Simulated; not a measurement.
{"formula": "NaRaScSi2O7", "space_group": "P2_1/m", "property": "orbital make-up of the electronic states", "method": {"name": "r²SCAN, with Löwdin's projections of the states", "program": "our DFT code", "known_error": "In our tests on 61 crystals, our DFT code and VASP agreed within 0.05 eV on a centre and 1 point on a share nine times in ten, but another choice of orbitals often changes a share by 10 to 60% of itself, and typically moves a centre by 0.1 eV, or by 0.3 for an early metal's d and 0.7 for a metal's p."}, "notes": ["Our DFT code projects the states on free atoms' orbitals, made orthogonal by Löwdin's method, and our own script averages over energy, so counts and shares are approximate.", "A shell's centre is the mean energy of the middle 80% of its filled states, over all its element's atoms, and its marks are the means around their 10% and 90% points. Its count includes its share of the bonds, so a formally empty shell has one too.", "What a shell has below the lowest energy that is counted, as in the 2s bands of N, O and F, is left out, so its count can be short.", "Energies are from the valence-band top, and states are counted down to −12 eV. A shell may have gaps between its marks, so its centre is a mean and needn't be a level. Weight in a distant band can pull a mark far out, and the centre too.", "The shares of the highest filled and the lowest empty state are means over any states that are degenerate with them. Those within 0.3 eV can differ, since a flatter band nearby can outweigh that state.", "The empty d shell of Ra is projected on for the shares, and not for the counts.", "The d shells of Ra and Sc are wide enough to take in part of the neighbours' states, so their weight in the filled states can be too high.", "The values leave out spin–orbit coupling.", "The remaining notes are on the crystal's structure and ground state.", "Nearly all the compounds of Ra from which the hull is built are copies of like elements' compounds, so a missing competing phase is likelier than usual.", "The gap in r²SCAN is typically 20 to 30% too narrow, by our tests."], "caution": "Some of these results are doubtful; see the notes after them.", "structure": {"cell": {"a": 6.936, "b": 5.678, "c": 8.866, "beta": 109.44}, "sites": [["Na", "2e", 0.222, 0.25, 0.0091], ["Ra", "2e", 0.2094, 0.25, 0.5395], ["Sc", "2e", 0.7991, 0.25, 0.7354], ["Si", "2e", 0.5489, 0.25, 0.3168], ["Si", "2e", 0.8604, 0.25, 0.1564], ["O", "2e", 0.6195, 0.25, 0.1549], ["O", "2e", 0.7522, 0.25, 0.476], ["O", "2e", 0.8631, 0.25, 0.9757], ["O", "4f", 0.033, 0.51, 0.7514], ["O", "4f", 0.4143, 0.0159, 0.3079]], "relaxed_in": "r²SCAN", "starting_structure": "a guess, made by putting other elements into another crystal's structure, with its cell estimated from like compounds, by learned potentials and a fit to DFT's volumes"}, "values": {"filled_shells": {"Sc 3d": {"electrons_per_atom": 1.2, "centre_eV": -2.76, "lower_mark_eV": -5.1, "upper_mark_eV": -1.0}, "Si 3p": {"electrons_per_atom": 0.9, "centre_eV": -3.83, "lower_mark_eV": -6.1, "upper_mark_eV": -1.8}, "O 2p": {"electrons_per_atom": 5.2, "centre_eV": -2.18, "lower_mark_eV": -5.0, "upper_mark_eV": -0.5}}, "shares_within_0.3_eV_of_the_valence_band_top_percent": {"O 2p": 97, "Ra 6d": 1, "the rest": 2}, "shares_within_0.3_eV_of_the_conduction_band_bottom_percent": {"Sc 3d": 10, "Ra 6d": 9, "O 2p": 3, "Si 3p": 1, "the rest": 77}, "shares_of_the_highest_filled_state_percent": {"O 2p": 97, "the rest": 2}, "shares_of_the_lowest_empty_state_percent": {"Ra 6d": 8, "O 2p": 2, "Si 3p": 1, "the rest": 90}}, "ground_state": {"method": "r²SCAN", "program": "our DFT code", "energy_above_hull_meV_per_atom": 1, "magnetic_order": "none"}, "notes_on_the_results": {"notes": ["The rest of the states lies in shells that aren't named, such as most elements' outer s, or in no orbital, as between the atoms. At the conduction-band bottom it is so large that the named shells are a poor description. Most metals' empty p shells aren't projected on, so their neighbours' counts and shares take in part of that weight."]}, "run_times": {"this_property": ["Our DFT code, r²SCAN single point with density of states, 2 runs (24 atoms, 60 k-points, 630-point k-mesh for the density of states): 46 to 64 s each on 16 vCPUs (Intel Xeon).", "Of these, the runs added for the analysis of the shells (methods run: r²SCAN) used 17 vCPU-minutes.", "Of these, the runs added for the analysis of the band edges (methods run: r²SCAN) used 12 vCPU-minutes.", "A calculation may also rest on runs that weren't added for it."]}}